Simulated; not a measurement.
{"formula": "Zr3Mn", "space_group": "Immm", "property": "orbital make-up of the electronic states", "method": {"name": "r²SCAN, with Löwdin's projections of the states", "program": "our DFT code", "known_error": "In our tests on 61 crystals, our DFT code and VASP agreed within 0.05 eV on a centre and 1 point on a share nine times in ten, but another choice of orbitals often changes a share by 10 to 60% of itself, and typically moves a centre by 0.1 eV, or by 0.3 for an early metal's d and 0.7 for a metal's p."}, "notes": ["Our DFT code projects the states on free atoms' orbitals, made orthogonal by Löwdin's method, and our own script averages over energy, so counts and shares are approximate.", "A shell's centre is the mean energy of the middle 80% of its filled states, over all its element's atoms, and its marks are the means around their 10% and 90% points. Its count includes its share of the bonds, so a formally empty shell has one too.", "Energies are from the Fermi level, and states are counted down to −12 eV, or −17 for Zr 4d. A shell may have gaps between its marks, so its centre is a mean and needn't be a level. Weight in a distant band can pull a mark far out, and the centre too.", "Densities of states are of both spins, and are converged to about 5%, except beside narrow peaks and in dips. Those at the Fermi level are averaged over about 0.1 eV, so beside a steep edge they take in its tail.", "The rest of the states lies in shells that aren't named, such as most elements' outer s, or in no orbital, as between the atoms. Most metals' empty p shells aren't projected on, so their neighbours' counts and shares take in part of that weight.", "The remaining notes are on the crystal's structure and ground state.", "r²SCAN can give a metal moments that are too large, or that the real one lacks, and can choose the wrong order."], "caution": "The crystal's structure or ground state is in some doubt; see the notes after the results.", "values": {"filled_shells": {"Zr 4d": {"electrons_per_atom": 3.2, "centre_eV": -1.45, "lower_mark_eV": -3.2, "upper_mark_eV": -0.3}, "Mn 3d": {"electrons_per_atom": 5.4, "centre_eV": -3.22, "lower_mark_eV": -3.7, "upper_mark_eV": -1.4}}, "states_at_the_fermi_level_per_eV_per_atom": 0.97, "mean_states_per_eV_per_atom_in_ranges_from_the_fermi_level": {"−1.5 to 0 eV": 1.13, "−0.3 to 0 eV": 1.01, "0 to 0.3 eV": 1.02, "0 to 1.5 eV": 1.2}, "shares_at_the_fermi_level_percent": {"Zr 4d": 73, "Mn 3d": 10, "the rest": 17}, "states_at_the_fermi_level_per_eV_per_atom_of_its_element": {"Zr 4d": 0.94, "Mn 3d": 0.39}}, "structure": {"cell": {"a": 4.271, "b": 4.402, "c": 9.102}, "sites": [["Zr", "2a", 0, 0, 0], ["Zr", "4j", 0.5, 0, 0.2552], ["Mn", "2c", 0.5, 0.5, 0]], "relaxed_in": "r²SCAN", "starting_structure": "a guess, made by putting other elements into a known structure and scaling its cell"}, "ground_state": {"method": "r²SCAN", "program": "our DFT code", "energy_above_hull_meV_per_atom": 107, "magnetic_order": "antiferromagnetic"}, "notes_on_the_results": {"notes": ["Within 1.5 eV of the Fermi level the density of states, per eV and atom and averaged over about 0.1 eV, is highest (1.53) at +1.20 eV. Within 1.5 eV of the Fermi level it is lowest (0.94) at +1.45 eV.", "The remaining notes are on the crystal's structure and ground state.", "The crystal's relaxation moved far from the starting structure.", "Another structure of this formula, one built by analogy with a form of Zr₃Fe, in space group Cmcm, lies 29 meV per atom below the crystal.", "Against the structure on which the magnetic orders were first compared, the lowest one's relaxation strains the crystal by up to 15.5% and shifts atoms by up to 0.09 Å."]}, "run_times": {"this_property": ["Our DFT code, r²SCAN single point with density of states (8 atoms, 256 k-points, 1,800-point k-mesh for the density of states, spin-polarised): 25 s on 16 vCPUs (AMD EPYC)."]}}